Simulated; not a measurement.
{"material": "Pnnm CaBr₂(100) on R-3m Cs₂O(0001)", "family": "junctions of semiconductors and insulators", "design": {"substrate": "Cs2O", "film": "CaBr2", "fit": 1}, "method": "One abrupt interface between two stoichiometric slabs in vacuum, at 0 K, with the film strained to the substrate. Indices are on the axes of each space group's standard setting. Each crystal was relaxed beforehand in r²SCAN+rVV10 in VASP. The learned potential PET-MAD ranked its faces and endings, and with D3 chose the arrangement, and but for magnetic metals and some other magnets set the film's thinning and inner displacements and each slab's far face, which DFT holds as they are. r²SCAN+rVV10 in our DFT code (PAW, 480 eV, dipole correction) relaxed up to 6 Å on each side of the interface, and the same atoms of each slab alone, for up to three pairs of endings. The values are those of the pair with the highest work of separation less the cost of its two cuts, which is the potential's less what the bare slabs gain in DFT. Band edges are those of the unstrained bulk crystals in HSE06, plus any spin–orbit shift from r²SCAN in VASP, lined up by the atoms' potentials in each slab's middle, and followed to the interface along any field there.", "check_against_measurements": {"summary": "The valence offsets were compared with published measurements on 103 pairs, whatever face was measured, and the conduction offsets on 40, many of them derived from measured gaps. They were 0.91 and 0.93 eV off (root mean square). Half of the valence offsets were within 0.38 eV, but 19 missed by over 1 eV, and the worst by 3.9 eV. Sorted afterwards, those with a face that is said to be made neutral by a partly filled plane, or with a warning of a field, did no better than predicting no change, and those with a gap of over 6 eV were about 1.2 eV off. The work and the dipole are unchecked. About a fifth of the library was added after this comparison: most of its magnets, ordered alloys and semimetals, every crystal of over 24 atoms, and those with Pr, Nd or a noble gas.", "properties": {"valence offset": {"bar": "missed, with a mean error in a change of 0.92 eV, against a bar of 0.35 and 1.76 for predicting no change", "least_change_taken_as_resolved": "0.95 eV"}, "conduction offset": {"bar": "missed, with a mean error in a change of 0.70 eV, against a bar of 0.35 and 1.42 for predicting no change", "least_change_taken_as_resolved": "0.95 eV"}}}, "known_limit": "Our DFT code often warns that a k-mesh, which is shifted off Γ, lacks the crystal's symmetry. For 107 bulk crystals with that warning, the HSE06 gaps were within 0.1 eV of VASP's. Its effect on the slabs is untested.", "warnings": ["Nothing tests how far the two crystals would react in time, or whether this interface could be grown. Other faces, endings or oxygen contents can give very different values."], "caution": "Some of these results are doubtful; see the notes after them.", "substrate": {"formula": "Cs2O", "space_group": "R-3m", "lattice_lengths_A": [4.155, 4.155, 19.272], "face": "(0001)", "cells_in_the_ending": 1, "outer_planes_before_relaxing": "Cs, O at 1.5 Å", "on_the_relaxed_bare_face": "each element's outermost atom lies at a depth of 0.0 Å for Cs and 1.5 Å for O", "hse06_gap_eV": 2.27, "r2scan_rvv10_gap_without_spin_orbit_coupling_eV": 1.58, "spin_orbit_coupling_included": true, "bare_ionisation_energy_eV": 2.23, "bare_electron_affinity_eV": -0.04}, "film": {"formula": "CaBr2", "space_group": "Pnnm", "lattice_lengths_A": [6.596, 6.896, 4.333], "face": "(100)", "cells_in_the_ending": 1, "outer_planes_before_relaxing": "Br, Ca at 1.5 Å, Br at 3.0 Å", "on_the_relaxed_bare_face": "each element's outermost atom lies at a depth of 0.0 Å for Br and 1.8 Å for Ca", "note": "The lattice lengths are the unstrained crystal's, and the bare levels the strained film's.", "hse06_gap_eV": 5.89, "r2scan_rvv10_gap_without_spin_orbit_coupling_eV": 5.06, "spin_orbit_coupling_included": true, "bare_ionisation_energy_eV": 8.64, "bare_electron_affinity_eV": 2.76}, "fit": "1 cell of CaBr₂(100) on 2 of Cs₂O(0001), with [001] along [1-210], in 29.9 Å² and 36 atoms; the film is strained by +4.3% and −4.1% in the plane and −0.7% along its normal", "values": {"valence_offset_eV": -4.96, "conduction_offset_eV": -1.34, "work_of_separation_J_per_m2": 0.14, "shortest_distance_across_A": 3.95, "interface_dipole_eV": 1.46, "alignment": "staggered (type II), with the lower conduction edge in CaBr₂ and the higher valence edge in Cs₂O"}, "standard_errors": {"valence_offset_eV": 0.2, "conduction_offset_eV": 0.2, "interface_dipole_eV": 0.2}, "definitions": {"valence_offset_eV": "The film's valence edge less the substrate's.", "conduction_offset_eV": "The film's conduction edge less the substrate's.", "work_of_separation_J_per_m2": "The energy to part the interface into two relaxed slabs, with the film still strained.", "shortest_distance_across_A": "The shortest distance between an atom of the substrate and one of the film.", "interface_dipole_eV": "How far joining raises the film's levels against the substrate's, from where a common vacuum level puts them.", "standard_errors": "Rough allowances for tied endings, a field in a slab, charge in r²SCAN's bands or a semimetal's gap on the k-mesh. They aren't statistical, and leave out the method's own error."}, "search": ["the learned potential PET-MAD, with D3's dispersion, relaxed 32 placings, and has a work of separation of 0.40 J/m² for this one", "Cs₂O ends, before relaxing and in one cell of its face, in Cs, O at 1.5 Å", "CaBr₂ ends, before relaxing and in one cell of its face, in Br, Ca at 1.5 Å, Br at 3.0 Å"], "other_endings": [], "bonding": "shortest distance across 3.95 Å (Br–Cs, the film's atom first); contacts within 1.17 times their covalent radii and 0.7 Å of both atoms' shortest: Br–Cs 10.0 per nm² at 3.95–4.02 Å", "structure": {"cell_A": [[4.155, 0.0, 0.0], [0.0, 7.196, 0.0], [0.0, 0.0, 51.84]], "symbols": "Cs O Cs Cs O Cs Cs O Cs Cs O Cs Cs O Cs Cs O Cs Br Ca Br Br Ca Br Br Ca Br Br Ca Br Br Ca Br Br Ca Br", "substrate_atoms": 18, "positions_from_the_learned_potential_A": [[2.08, 3.6, 6.74], [4.15, 2.41, 8.29], [2.08, 1.2, 9.76], [4.15, 2.4, 13.08], [2.08, 1.2, 14.59], [0.0, 0.0, 16.11], [2.05, 1.21, 19.29], [4.13, 7.19, 20.66], [4.14, 2.36, 22.34], [0.01, 0.0, 6.74], [2.08, 6.01, 8.29], [0.01, 4.8, 9.76], [2.08, 6.0, 13.08], [4.15, 4.8, 14.59], [2.08, 3.6, 16.11], [4.14, 4.78, 19.33], [2.05, 3.6, 20.78], [2.07, 6.02, 22.33], [2.04, 1.12, 45.1], [4.12, 0.62, 43.33], [2.04, 6.57, 41.73], [4.12, 3.09, 41.81], [2.04, 4.15, 40.13], [4.12, 5.35, 38.58], [2.04, 1.75, 38.42], [4.12, 0.54, 36.86], [2.04, 6.54, 35.3], [4.12, 2.94, 35.15], [2.04, 4.14, 33.59], [4.12, 5.35, 32.03], [2.04, 1.75, 31.87], [4.12, 0.51, 30.43], [2.05, 6.76, 28.61], [4.13, 2.93, 28.7], [2.06, 4.27, 27.3], [4.13, 4.84, 25.44]], "relaxed_positions_A": [[2.08, 3.6, 6.74], [4.15, 2.41, 8.29], [2.08, 1.2, 9.76], [4.15, 2.4, 13.08], [2.08, 1.2, 14.59], [0.0, 0.0, 16.11], [2.06, 1.19, 19.36], [4.14, 7.18, 20.8], [4.14, 2.37, 22.37], [0.01, 0.0, 6.74], [2.08, 6.01, 8.29], [0.01, 4.8, 9.76], [2.08, 6.0, 13.08], [4.15, 4.8, 14.59], [2.08, 3.6, 16.11], [4.14, 4.77, 19.38], [2.06, 3.58, 20.86], [2.06, 5.99, 22.37], [2.05, 1.15, 45.19], [4.13, 0.65, 43.43], [2.05, 6.6, 41.82], [4.13, 3.12, 41.9], [2.05, 4.19, 40.23], [4.13, 5.38, 38.68], [2.05, 1.78, 38.52], [4.13, 0.58, 36.96], [2.05, 6.57, 35.4], [4.13, 2.98, 35.24], [2.05, 4.18, 33.69], [4.13, 5.38, 32.13], [2.05, 1.78, 31.97], [4.13, 0.57, 30.45], [2.05, 6.73, 28.74], [4.13, 2.96, 28.8], [2.06, 4.27, 27.31], [4.13, 4.86, 25.53]], "largest_force_eV_per_A": 0.064}, "notes_on_the_results": {"warnings": ["In r²SCAN's narrower gaps the two crystals' bands overlap, so charge that passes between them may make the offsets too small."]}, "run_times": ["structure search with the learned potential PET-MAD and D3 (36 atoms): 70 s on 16 vCPUs (AMD EPYC).", "r²SCAN+rVV10 potentials and edges of a bulk crystal in our DFT code, 2 runs (3 to 6 atoms): 3 to 4 s each on 16 vCPUs (AMD EPYC).", "HSE06 band edges of a bulk crystal in our DFT code, 2 runs (3 to 6 atoms): 7 to 13 s each on 16 vCPUs (AMD EPYC, Intel Xeon).", "r²SCAN+rVV10 relaxation of a slab in our DFT code, 2 runs (18 to 36 atoms): 11 to 63 s each on 16 vCPUs (AMD EPYC).", "r²SCAN+rVV10 single point of a slab in our DFT code, 2 runs (18 to 36 atoms): 11 to 148 s each on 16 vCPUs (Intel Xeon).", "r²SCAN+rVV10 relaxation of a slab in our DFT code (18 atoms): 90 s on 16 vCPUs (Intel Xeon).", "r²SCAN+rVV10 single point of a slab in our DFT code (18 atoms): 24 s on 16 vCPUs (AMD EPYC)."]}